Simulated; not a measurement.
{"formula": "CaNiGeSi", "space_group": "Cmcm", "property": "orbital make-up of the electronic states", "method": {"name": "r²SCAN, with Löwdin's projections of the states", "program": "our DFT code", "known_error": "In our tests on 61 crystals, our DFT code and VASP agreed within 0.05 eV on a centre and 1 point on a share nine times in ten, but another choice of orbitals often changes a share by 10 to 60% of itself, and typically moves a centre by 0.1 eV, or by 0.3 for an early metal's d and 0.7 for a metal's p."}, "notes": ["Our DFT code projects the states on free atoms' orbitals, made orthogonal by Löwdin's method, and our own script averages over energy, so counts and shares are approximate.", "A shell's centre is the mean energy of the middle 80% of its filled states, over all its element's atoms, and its marks are the means around their 10% and 90% points. Its count includes its share of the bonds, so a formally empty shell has one too.", "Energies are from the Fermi level, and states are counted down to −12 eV, or −17 for Ge 4s, Ge 4p and Si 3p. A shell may have gaps between its marks, so its centre is a mean and needn't be a level. Weight in a distant band can pull a mark far out, and the centre too.", "Densities of states are of both spins, and are converged to about 5%, except beside narrow peaks and in dips. Those at the Fermi level are averaged over about 0.1 eV, so beside a steep edge they take in its tail.", "The rest of the states lies in shells that aren't named, such as most elements' outer s, or in no orbital, as between the atoms. Most metals' empty p shells aren't projected on, so their neighbours' counts and shares take in part of that weight.", "The empty d shell of Ca is projected on for the shares, and not for the counts.", "The d shell of Ca is wide enough to take in part of the neighbours' states, so its weight at the Fermi level can be too high."], "values": {"filled_shells": {"Ni 3d": {"electrons_per_atom": 8.9, "centre_eV": -2.37, "lower_mark_eV": -3.8, "upper_mark_eV": -1.1}, "Ge 4s": {"electrons_per_atom": 1.5, "centre_eV": -8.84, "lower_mark_eV": -11.1, "upper_mark_eV": -4.3}, "Ge 4p": {"electrons_per_atom": 3.3, "centre_eV": -2.92, "lower_mark_eV": -7.0, "upper_mark_eV": -0.7}, "Si 3p": {"electrons_per_atom": 3.2, "centre_eV": -3.6, "lower_mark_eV": -7.6, "upper_mark_eV": -0.7}}, "states_at_the_fermi_level_per_eV_per_atom": 0.38, "mean_states_per_eV_per_atom_in_ranges_from_the_fermi_level": {"−1.5 to 0 eV": 0.54, "−0.3 to 0 eV": 0.45, "0 to 0.3 eV": 0.33, "0 to 1.5 eV": 0.29}, "shares_at_the_fermi_level_percent": {"Ni 3d": 29, "Si 3p": 21, "Ge 4p": 20, "Ca 3d": 18, "Ge 4s": 2, "the rest": 10}, "states_at_the_fermi_level_per_eV_per_atom_of_its_element": {"Ca 3d": 0.27, "Ni 3d": 0.44, "Ge 4s": 0.037, "Ge 4p": 0.3, "Si 3p": 0.33}}, "structure": {"cell": {"a": 4.087, "b": 17.077, "c": 3.958}, "sites": [["Ca", "4c", 0, 0.11, 0.25], ["Ni", "4c", 0, 0.3188, 0.25], ["Ge", "4c", 0, 0.4568, 0.25], ["Si", "4c", 0, 0.7502, 0.25]], "relaxed_in": "r²SCAN", "starting_structure": "a guess, made by putting other elements into another crystal's structure, and relaxing or resizing it with learned potentials"}, "ground_state": {"method": "r²SCAN", "program": "our DFT code", "energy_above_hull_meV_per_atom": 0, "magnetic_order": "none"}, "notes_on_the_results": {"notes": ["Within 1.5 eV of the Fermi level the density of states, per eV and atom and averaged over about 0.1 eV, is highest (0.68) at the lower end of that range. Within 1.5 eV of the Fermi level it is lowest (0.19) at +1.45 eV."]}, "run_times": {"this_property": ["Our DFT code, r²SCAN single point with density of states, 2 runs (8 atoms, 9×9×9 k-mesh, 17×17×17 k-mesh for the density of states): 30 to 31 s each on 16 vCPUs (AMD EPYC).", "Of these, the runs added for the analysis of the shells (methods run: r²SCAN) used 8.0 vCPU-minutes.", "Of these, the runs added for the analysis of the Fermi level (methods run: r²SCAN) used 8.3 vCPU-minutes.", "A calculation may also rest on runs that weren't added for it."]}}